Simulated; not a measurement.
{"material": "F-43m InSb(110) on I-42m Cu₂HgGeS₄(110)", "family": "junctions of semiconductors and insulators", "design": {"substrate": "Cu2HgGeS4", "film": "InSb", "fit": 1}, "method": "One abrupt interface between two stoichiometric slabs in vacuum, at 0 K, with the film strained to the substrate. Indices are on the axes of each space group's standard setting. Each crystal was relaxed beforehand in r²SCAN+rVV10 in VASP. The learned potential PET-MAD ranked its faces and endings, and with D3 chose the arrangement, and but for magnetic metals and some other magnets set the film's thinning and inner displacements and each slab's far face, which DFT holds as they are. r²SCAN+rVV10 in our DFT code (PAW, 480 eV, dipole correction) relaxed up to 6 Å on each side of the interface, and the same atoms of each slab alone, for up to three pairs of endings. The values are those of the pair with the highest work of separation less the cost of its two cuts, which is the potential's less what the bare slabs gain in DFT. Band edges are those of the unstrained bulk crystals in HSE06, plus any spin–orbit shift from r²SCAN in VASP, lined up by the atoms' potentials in each slab's middle, and followed to the interface along any field there.", "check_against_measurements": {"summary": "The valence offsets were compared with published measurements on 103 pairs, whatever face was measured, and the conduction offsets on 40, many of them derived from measured gaps. They were 0.91 and 0.93 eV off (root mean square). Half of the valence offsets were within 0.38 eV, but 19 missed by over 1 eV, and the worst by 3.9 eV. Sorted afterwards, those with a face that is said to be made neutral by a partly filled plane, or with a warning of a field, did no better than predicting no change, and those with a gap of over 6 eV were about 1.2 eV off. The work and the dipole are unchecked. About a fifth of the library was added after this comparison: most of its magnets, ordered alloys and semimetals, every crystal of over 24 atoms, and those with Pr, Nd or a noble gas.", "properties": {"valence offset": {"bar": "missed, with a mean error in a change of 0.92 eV, against a bar of 0.35 and 1.76 for predicting no change", "least_change_taken_as_resolved": "0.95 eV"}, "conduction offset": {"bar": "missed, with a mean error in a change of 0.70 eV, against a bar of 0.35 and 1.42 for predicting no change", "least_change_taken_as_resolved": "0.95 eV"}}}, "known_limit": "Our DFT code often warns that a k-mesh, which is shifted off Γ, lacks the crystal's symmetry. For 107 bulk crystals with that warning, the HSE06 gaps were within 0.1 eV of VASP's. Its effect on the slabs is untested.", "warnings": ["Spin–orbit coupling may close or invert Cu₂HgGeS₄'s gap, which these edges don't allow for, so they may be out by a few tenths of an eV.", "Nothing tests how far the two crystals would react in time, or whether this interface could be grown. Other faces, endings or oxygen contents can give very different values."], "caution": "Some of these results are doubtful; see the notes after them.", "substrate": {"formula": "Cu2HgGeS4", "space_group": "I-42m", "lattice_lengths_A": [5.491, 5.491, 10.44], "face": "(110)", "cells_in_the_ending": 1, "outer_planes_before_relaxing": "CuS, HgGeS₂ at 1.9 Å (the cut goes through a plane of Cu₂S₂, and leaves it partly filled, with CuS)", "on_the_relaxed_bare_face": "each element's outermost atom lies at a depth of 0.0 Å for S, 0.8 Å for Cu, 1.9 Å for Ge and 2.4 Å for Hg", "hse06_gap_eV": 1.08, "r2scan_rvv10_gap_without_spin_orbit_coupling_eV": 0.31, "spin_orbit_coupling_included": true, "bare_ionisation_energy_eV": 6.1, "bare_electron_affinity_eV": 5.01}, "film": {"formula": "InSb", "space_group": "F-43m", "lattice_lengths_A": [6.528, 6.528, 6.528], "face": "(110)", "cells_in_the_ending": 1, "outer_planes_before_relaxing": "InSb, InSb at 2.3 Å", "on_the_relaxed_bare_face": "each element's outermost atom lies at a depth of 0.0 Å for Sb and 0.8 Å for In", "note": "The lattice lengths are the unstrained crystal's, and the bare levels the strained film's.", "hse06_gap_eV": 0.09, "r2scan_rvv10_gap_without_spin_orbit_coupling_eV": 0.09, "spin_orbit_coupling_included": true, "bare_ionisation_energy_eV": 4.61, "bare_electron_affinity_eV": 4.52}, "fit": "4 cells of InSb(110) on 3 of Cu₂HgGeS₄(110), with [001] along [1-11], in 121.6 Å² and 224 atoms; the film is strained by +3.0% and −2.1% in the plane and −0.1% along its normal", "values": {"valence_offset_eV": 0.55, "conduction_offset_eV": -0.45, "work_of_separation_J_per_m2": 0.61, "shortest_distance_across_A": 2.53, "interface_dipole_eV": -0.94, "alignment": "straddling (type I), with the lower conduction edge in InSb and the higher valence edge in InSb"}, "standard_errors": {"valence_offset_eV": 0.2, "conduction_offset_eV": 0.2, "interface_dipole_eV": 0.2}, "definitions": {"valence_offset_eV": "The film's valence edge less the substrate's.", "conduction_offset_eV": "The film's conduction edge less the substrate's.", "work_of_separation_J_per_m2": "The energy to part the interface into two relaxed slabs, with the film still strained.", "shortest_distance_across_A": "The shortest distance between an atom of the substrate and one of the film.", "interface_dipole_eV": "How far joining raises the film's levels against the substrate's, from where a common vacuum level puts them.", "standard_errors": "Rough allowances for tied endings, a field in a slab, charge in r²SCAN's bands or a semimetal's gap on the k-mesh. They aren't statistical, and leave out the method's own error."}, "search": ["the learned potential PET-MAD, with D3's dispersion, relaxed 32 placings, and has a work of separation of 0.64 J/m² for this one", "Cu₂HgGeS₄ ends, before relaxing and in one cell of its face, in CuS, HgGeS₂ at 1.9 Å (the cut goes through a plane of Cu₂S₂, and leaves it partly filled, with CuS)", "InSb ends, before relaxing and in one cell of its face, in InSb, InSb at 2.3 Å"], "other_endings": [], "bonding": "shortest distance across 2.53 Å (Sb–S, the film's atom first); contacts within 1.17 times their covalent radii and 0.7 Å of both atoms' shortest: Sb–S 0.8 per nm² at 2.53 Å, In–S 1.6 per nm² at 2.53–2.67 Å, In–Cu 2.5 per nm² at 2.64–3.08 Å, Sb–Cu 1.6 per nm² at 2.66–2.68 Å, In–Hg 1.6 per nm² at 2.73–2.90 Å, Sb–Hg 1.6 per nm² at 2.78–2.97 Å", "structure": {"cell_A": [[6.506, 0.0, 0.0], [0.893, 18.693, 0.0], [0.0, 0.0, 60.48]], "symbols": "Cu S Hg Ge S S S Cu Cu S Hg Ge S S S Cu Cu S Hg Ge S S S Cu Cu S Hg Ge S S S Cu Cu S Hg Ge S S S Cu Cu S Hg Ge S S S Cu Cu S Hg Ge S S S Cu Cu S Hg Ge S S S Cu Cu S Hg Ge S S S Cu Cu S Hg Ge S S S Cu Cu S Hg Ge S S S Cu Cu S Hg Ge S S S Cu Cu S Hg Ge S S S Cu Cu S Hg Ge S S S Cu Cu S Hg Ge S S S Cu Cu S Hg Ge S S S Cu Cu S Hg Ge S S S Cu Cu S Hg Ge S S S Cu In Sb In Sb In Sb In Sb In Sb In Sb In Sb In Sb In Sb In Sb In Sb In Sb In Sb In Sb In Sb In Sb In Sb In Sb In Sb In Sb In Sb In Sb In Sb In Sb In Sb In Sb In Sb In Sb In Sb In Sb In Sb In Sb In Sb In Sb In Sb In Sb In Sb In Sb In Sb In Sb", "substrate_atoms": 144, "positions_from_the_learned_potential_A": [[3.71, 0.48, 8.19], [5.65, 0.71, 7.41], [2.74, 3.1, 9.8], [6.45, 0.01, 9.29], [2.13, 0.64, 9.58], [4.92, 4.01, 9.29], [5.41, 0.83, 11.15], [5.5, 3.14, 11.31], [1.45, 6.19, 11.43], [1.16, 3.95, 11.58], [0.0, 0.0, 13.32], [2.32, 3.12, 13.32], [4.5, 3.67, 13.32], [2.41, 0.87, 13.32], [1.18, 3.96, 15.07], [3.25, 0.0, 15.26], [5.57, 3.12, 15.26], [5.37, 0.84, 15.45], [2.32, 3.12, 17.2], [0.0, 0.0, 17.2], [2.18, 0.56, 17.2], [4.73, 3.98, 17.2], [5.37, 0.84, 18.95], [5.57, 3.12, 19.14], [3.25, 0.0, 19.14], [1.18, 3.96, 19.34], [0.0, 0.0, 21.08], [2.32, 3.12, 21.08], [4.5, 3.67, 21.08], [2.41, 0.87, 21.08], [1.18, 3.96, 22.83], [3.25, 0.0, 23.03], [5.57, 3.12, 23.03], [5.37, 0.84, 23.22], [2.32, 3.12, 24.97], [0.0, 0.0, 24.97], [2.18, 0.56, 24.97], [4.73, 3.98, 24.97], [5.45, 0.76, 26.79], [5.57, 3.01, 26.88], [1.39, 6.22, 26.91], [1.14, 3.96, 27.04], [6.45, 0.37, 29.6], [2.28, 3.08, 28.78], [4.42, 3.86, 28.66], [2.45, 0.89, 28.83], [1.28, 3.81, 30.66], [5.74, 3.02, 30.29], [1.84, 6.71, 8.19], [3.78, 6.94, 7.41], [0.87, 9.33, 9.8], [4.58, 6.24, 9.29], [6.76, 6.87, 9.58], [3.04, 10.24, 9.29], [3.54, 7.06, 11.15], [3.63, 9.37, 11.31], [6.09, 12.43, 11.43], [5.79, 10.18, 11.58], [4.63, 6.23, 13.32], [6.95, 9.35, 13.32], [2.62, 9.9, 13.32], [0.54, 7.1, 13.32], [5.82, 10.19, 15.07], [1.38, 6.23, 15.26], [3.7, 9.35, 15.26], [3.5, 7.08, 15.45], [0.45, 9.35, 17.2], [4.63, 6.23, 17.2], [6.81, 6.79, 17.2], [2.86, 10.22, 17.2], [3.5, 7.08, 18.95], [3.7, 9.35, 19.14], [1.38, 6.23, 19.14], [5.82, 10.19, 19.34], [4.63, 6.23, 21.08], [0.45, 9.35, 21.08], [2.62, 9.9, 21.08], [0.54, 7.1, 21.08], [5.82, 10.19, 22.83], [1.38, 6.23, 23.03], [3.7, 9.35, 23.03], [3.5, 7.08, 23.22], [6.95, 9.35, 24.97], [4.63, 6.23, 24.97], [6.81, 6.79, 24.97], [2.86, 10.22, 24.97], [3.5, 7.1, 26.71], [3.79, 9.36, 26.89], [6.09, 12.51, 26.95], [5.9, 10.2, 27.03], [4.56, 6.48, 29.03], [0.66, 9.22, 28.66], [2.69, 10.1, 28.76], [0.64, 7.03, 28.87], [6.01, 10.19, 30.27], [4.05, 8.94, 30.05], [6.48, 12.94, 8.19], [1.91, 13.17, 7.41], [5.5, 15.56, 9.8], [2.71, 12.47, 9.29], [4.89, 13.1, 9.58], [1.17, 16.47, 9.29], [1.67, 13.29, 11.15], [1.76, 15.6, 11.31], [4.22, 18.66, 11.43], [3.92, 16.41, 11.58], [2.76, 12.46, 13.32], [5.08, 15.58, 13.32], [7.26, 16.13, 13.32], [5.17, 13.33, 13.32], [3.95, 16.42, 15.07], [6.02, 12.46, 15.26], [1.83, 15.58, 15.26], [1.63, 13.31, 15.45], [5.08, 15.58, 17.2], [2.76, 12.46, 17.2], [4.94, 13.02, 17.2], [0.99, 16.45, 17.2], [1.63, 13.31, 18.95], [1.83, 15.58, 19.14], [6.02, 12.46, 19.14], [3.95, 16.42, 19.34], [2.76, 12.46, 21.08], [5.08, 15.58, 21.08], [7.26, 16.13, 21.08], [5.17, 13.33, 21.08], [3.95, 16.42, 22.83], [6.02, 12.46, 23.03], [1.83, 15.58, 23.03], [1.63, 13.31, 23.22], [5.08, 15.58, 24.97], [2.76, 12.46, 24.97], [4.94, 13.02, 24.97], [0.99, 16.45, 24.97], [1.74, 13.2, 26.8], [1.7, 15.44, 26.94], [3.29, 0.05, 26.92], [3.79, 16.46, 26.96], [2.51, 12.51, 30.51], [4.89, 15.54, 28.65], [7.01, 16.26, 28.73], [4.91, 13.33, 28.75], [3.56, 16.29, 30.34], [1.72, 14.95, 30.04], [2.17, 7.12, 52.27], [0.94, 9.51, 53.07], [6.06, 9.45, 50.58], [4.33, 7.16, 50.49], [2.64, 7.11, 48.22], [1.14, 9.49, 48.22], [6.0, 9.45, 45.91], [4.28, 7.16, 45.91], [2.64, 7.11, 43.61], [1.14, 9.49, 43.61], [6.0, 9.45, 41.3], [4.28, 7.16, 41.3], [2.64, 7.11, 39.0], [1.14, 9.49, 39.0], [6.0, 9.45, 36.69], [4.28, 7.16, 36.69], [2.59, 7.09, 34.36], [1.24, 9.56, 34.47], [5.69, 9.29, 32.62], [4.12, 7.04, 31.9], [1.95, 2.44, 52.27], [0.72, 4.84, 53.07], [5.83, 4.77, 50.58], [4.11, 2.49, 50.49], [2.42, 2.44, 48.22], [0.92, 4.82, 48.22], [5.78, 4.78, 45.91], [4.06, 2.48, 45.91], [2.42, 2.44, 43.61], [0.92, 4.82, 43.61], [5.78, 4.78, 41.3], [4.06, 2.48, 41.3], [2.42, 2.44, 39.0], [0.92, 4.82, 39.0], [5.78, 4.78, 36.69], [4.06, 2.48, 36.69], [2.41, 2.35, 34.41], [0.94, 4.76, 34.44], [5.47, 4.56, 32.47], [3.78, 2.27, 31.94], [2.62, 16.46, 52.27], [0.49, 0.16, 53.07], [5.61, 0.1, 50.58], [4.78, 16.51, 50.49], [3.09, 16.46, 48.22], [0.7, 0.15, 48.22], [5.56, 0.1, 45.91], [4.73, 16.5, 45.91], [3.09, 16.46, 43.61], [0.7, 0.15, 43.61], [5.56, 0.1, 41.3], [4.73, 16.5, 41.3], [3.09, 16.46, 39.0], [0.7, 0.15, 39.0], [5.56, 0.1, 36.69], [4.73, 16.5, 36.69], [3.12, 16.27, 34.38], [0.73, 0.04, 34.35], [6.32, 18.65, 32.14], [5.16, 15.97, 32.28], [2.39, 11.79, 52.27], [1.16, 14.18, 53.07], [6.28, 14.12, 50.58], [4.55, 11.83, 50.49], [2.86, 11.78, 48.22], [1.37, 14.17, 48.22], [6.23, 14.12, 45.91], [4.51, 11.83, 45.91], [2.86, 11.78, 43.61], [1.37, 14.17, 43.61], [6.23, 14.12, 41.3], [4.51, 11.83, 41.3], [2.86, 11.78, 39.0], [1.37, 14.17, 39.0], [6.23, 14.12, 36.69], [4.51, 11.83, 36.69], [2.66, 12.12, 34.58], [1.05, 14.34, 34.22], [6.32, 13.41, 31.03], [4.4, 11.81, 32.45]], "relaxed_positions_A": [[3.71, 0.48, 8.19], [5.65, 0.71, 7.41], [2.74, 3.1, 9.8], [6.45, 0.01, 9.29], [2.13, 0.64, 9.58], [4.92, 4.01, 9.29], [5.41, 0.83, 11.15], [5.5, 3.14, 11.31], [1.45, 6.19, 11.43], [1.16, 3.95, 11.58], [0.0, 0.0, 13.32], [2.32, 3.12, 13.32], [4.5, 3.67, 13.32], [2.41, 0.87, 13.32], [1.18, 3.96, 15.07], [3.25, 0.0, 15.26], [5.57, 3.12, 15.26], [5.37, 0.84, 15.45], [2.32, 3.12, 17.2], [0.0, 0.0, 17.2], [2.18, 0.56, 17.2], [4.73, 3.98, 17.2], [5.37, 0.84, 18.95], [5.57, 3.12, 19.14], [3.25, 0.0, 19.14], [1.18, 3.96, 19.34], [0.0, 0.0, 21.08], [2.32, 3.12, 21.08], [4.5, 3.67, 21.08], [2.41, 0.87, 21.08], [1.18, 3.96, 22.83], [3.25, 0.0, 23.03], [5.57, 3.12, 23.03], [5.37, 0.84, 23.22], [2.32, 3.12, 24.97], [0.0, 0.0, 24.97], [2.18, 0.56, 24.97], [4.73, 3.98, 24.97], [5.47, 0.76, 26.81], [5.58, 3.03, 26.87], [1.38, 6.23, 26.91], [1.17, 3.95, 27.07], [6.48, 0.35, 29.57], [2.32, 3.05, 28.79], [4.46, 3.85, 28.69], [2.49, 0.87, 28.81], [1.31, 3.72, 30.69], [5.73, 3.0, 30.33], [1.84, 6.71, 8.19], [3.78, 6.94, 7.41], [0.87, 9.33, 9.8], [4.58, 6.24, 9.29], [6.76, 6.87, 9.58], [3.04, 10.24, 9.29], [3.54, 7.06, 11.15], [3.63, 9.37, 11.31], [6.09, 12.43, 11.43], [5.79, 10.18, 11.58], [4.63, 6.23, 13.32], [6.95, 9.35, 13.32], [2.62, 9.9, 13.32], [0.54, 7.1, 13.32], [5.82, 10.19, 15.07], [1.38, 6.23, 15.26], [3.7, 9.35, 15.26], [3.5, 7.08, 15.45], [0.45, 9.35, 17.2], [4.63, 6.23, 17.2], [6.81, 6.79, 17.2], [2.86, 10.22, 17.2], [3.5, 7.08, 18.95], [3.7, 9.35, 19.14], [1.38, 6.23, 19.14], [5.82, 10.19, 19.34], [4.63, 6.23, 21.08], [0.45, 9.35, 21.08], [2.62, 9.9, 21.08], [0.54, 7.1, 21.08], [5.82, 10.19, 22.83], [1.38, 6.23, 23.03], [3.7, 9.35, 23.03], [3.5, 7.08, 23.22], [6.95, 9.35, 24.97], [4.63, 6.23, 24.97], [6.81, 6.79, 24.97], [2.86, 10.22, 24.97], [3.51, 7.08, 26.73], [3.79, 9.37, 26.9], [6.08, 12.5, 26.95], [5.9, 10.19, 27.03], [4.59, 6.48, 29.04], [0.66, 9.22, 28.66], [2.69, 10.11, 28.75], [0.65, 7.03, 28.89], [6.02, 10.2, 30.27], [4.05, 8.95, 30.03], [6.48, 12.94, 8.19], [1.91, 13.17, 7.41], [5.5, 15.56, 9.8], [2.71, 12.47, 9.29], [4.89, 13.1, 9.58], [1.17, 16.47, 9.29], [1.67, 13.29, 11.15], [1.76, 15.6, 11.31], [4.22, 18.66, 11.43], [3.92, 16.41, 11.58], [2.76, 12.46, 13.32], [5.08, 15.58, 13.32], [7.26, 16.13, 13.32], [5.17, 13.33, 13.32], [3.95, 16.42, 15.07], [6.02, 12.46, 15.26], [1.83, 15.58, 15.26], [1.63, 13.31, 15.45], [5.08, 15.58, 17.2], [2.76, 12.46, 17.2], [4.94, 13.02, 17.2], [0.99, 16.45, 17.2], [1.63, 13.31, 18.95], [1.83, 15.58, 19.14], [6.02, 12.46, 19.14], [3.95, 16.42, 19.34], [2.76, 12.46, 21.08], [5.08, 15.58, 21.08], [7.26, 16.13, 21.08], [5.17, 13.33, 21.08], [3.95, 16.42, 22.83], [6.02, 12.46, 23.03], [1.83, 15.58, 23.03], [1.63, 13.31, 23.22], [5.08, 15.58, 24.97], [2.76, 12.46, 24.97], [4.94, 13.02, 24.97], [0.99, 16.45, 24.97], [1.74, 13.19, 26.81], [1.69, 15.44, 26.94], [3.3, 0.04, 26.89], [3.78, 16.45, 26.96], [2.51, 12.51, 30.54], [4.88, 15.52, 28.65], [6.98, 16.24, 28.72], [4.88, 13.31, 28.76], [3.53, 16.29, 30.33], [1.72, 14.94, 30.02], [2.17, 7.13, 52.3], [0.94, 9.52, 53.11], [6.06, 9.46, 50.61], [4.33, 7.17, 50.53], [2.64, 7.12, 48.25], [1.14, 9.5, 48.25], [6.0, 9.46, 45.95], [4.28, 7.17, 45.95], [2.64, 7.12, 43.64], [1.14, 9.5, 43.64], [6.0, 9.46, 41.34], [4.28, 7.17, 41.34], [2.64, 7.12, 39.03], [1.14, 9.5, 39.03], [6.0, 9.46, 36.73], [4.28, 7.17, 36.73], [2.59, 7.11, 34.4], [1.23, 9.58, 34.49], [5.7, 9.3, 32.61], [4.11, 7.07, 31.91], [1.94, 2.45, 52.3], [0.71, 4.85, 53.11], [5.83, 4.78, 50.61], [4.11, 2.5, 50.53], [2.41, 2.45, 48.25], [0.92, 4.83, 48.25], [5.78, 4.78, 45.95], [4.06, 2.49, 45.95], [2.41, 2.45, 43.64], [0.92, 4.83, 43.64], [5.78, 4.78, 41.34], [4.06, 2.49, 41.34], [2.41, 2.45, 39.03], [0.92, 4.83, 39.03], [5.78, 4.78, 36.73], [4.06, 2.49, 36.73], [2.36, 2.36, 34.47], [0.92, 4.79, 34.46], [5.48, 4.63, 32.45], [3.79, 2.31, 32.05], [2.61, 16.47, 52.3], [0.49, 0.17, 53.11], [5.61, 0.11, 50.61], [4.77, 16.52, 50.53], [3.08, 16.47, 48.25], [0.69, 0.16, 48.25], [5.56, 0.11, 45.95], [4.73, 16.51, 45.95], [3.08, 16.47, 43.64], [0.69, 0.16, 43.64], [5.56, 0.11, 41.34], [4.73, 16.51, 41.34], [3.08, 16.47, 39.03], [0.69, 0.16, 39.03], [5.56, 0.11, 36.73], [4.73, 16.51, 36.73], [3.1, 16.29, 34.41], [0.69, 0.06, 34.35], [6.32, 18.63, 32.06], [5.11, 15.98, 32.27], [2.39, 11.8, 52.3], [1.16, 14.19, 53.11], [6.28, 14.13, 50.61], [4.55, 11.84, 50.53], [2.86, 11.79, 48.25], [1.36, 14.18, 48.25], [6.23, 14.13, 45.95], [4.51, 11.84, 45.95], [2.86, 11.79, 43.64], [1.36, 14.18, 43.64], [6.23, 14.13, 41.34], [4.51, 11.84, 41.34], [2.86, 11.79, 39.03], [1.36, 14.18, 39.03], [6.23, 14.13, 36.73], [4.51, 11.84, 36.73], [2.67, 12.13, 34.63], [1.04, 14.33, 34.23], [6.31, 13.42, 31.02], [4.4, 11.84, 32.47]], "largest_force_eV_per_A": 0.047}, "notes_on_the_results": {"warnings": ["Cu₂HgGeS₄'s bare levels, and so the dipole, are those of its partly filled plane, and may be far from a real surface's. So may the line-up, where the crystals hardly bond.", "r²SCAN inverts InSb's bands, at least with spin–orbit coupling, so its shifts are those of its p and s levels at Γ, which were told apart once beforehand. Its edges are less sure for that.", "In r²SCAN's narrower gaps the two crystals' bands overlap, so charge that passes between them may make the offsets too small.", "The joined cell has rearranged, moving an atom of Hg in Cu₂HgGeS₄ by 1.7 Å and an atom of In in InSb by 1.3 Å, and another search could end elsewhere."]}, "run_times": ["structure search with the learned potential PET-MAD and D3 (224 atoms): 417 s on 16 vCPUs (AMD EPYC).", "r²SCAN+rVV10 potentials and edges of a bulk crystal in our DFT code, 2 runs (2 to 8 atoms): 5 to 6 s each on 16 vCPUs (AMD EPYC).", "HSE06 band edges of a bulk crystal in our DFT code, 2 runs (2 to 8 atoms): 6 to 14 s each on 16 vCPUs (AMD EPYC).", "r²SCAN+rVV10 relaxation of a slab in our DFT code (224 atoms): 819 s on 60 vCPUs (Intel Xeon).", "r²SCAN+rVV10 single point of a slab in our DFT code (224 atoms): 398 s on 60 vCPUs (Intel Xeon).", "r²SCAN+rVV10 relaxation of a slab in our DFT code, 2 runs (80 to 144 atoms): 320 to 452 s each on 16 vCPUs (AMD EPYC, Intel Xeon).", "r²SCAN+rVV10 single point of a slab in our DFT code, 2 runs (80 to 144 atoms): 115 to 268 s each on 16 vCPUs (Intel Xeon)."]}